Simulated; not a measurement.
{"reaction": "CrO2Cl2 + Zn(C2H5)2 → CrO2(C2H5)Cl + Zn(C2H5)Cl", "what": "Exchange of ligands in the gas: Cl on Cr changes places with C2H5 on the Zn of Zn(C2H5)2.", "about": "One reaction of two uncharged molecules in the gas. The first is a precursor for atomic layer or chemical vapour deposition, a fragment of one or the product of its earlier exchanges, and the other a co-reactant, etchant, by-product or radical that it may meet. Such reactions run where doses overlap, and are only analogues of those on a surface. The reaction was listed by rule, so the same pair may react faster in another way, and its molecules may never have been made. Each is taken as a monomer, though some, such as BH3 and many of Al's, dimerise. Formulas show which atoms are joined, and no multiple bonds.", "method": {"program": "PySCF 2.15.1, in Gaussian basis sets with density fitting. Elements beyond Kr have scalar-relativistic core potentials, and lighter ones no relativity.", "search": "The learned potential OrbMol-v2 searched each molecule's shapes, conformers and spins. It sought the path from random guesses with the bonds half made, and by drawing the free molecules together, and followed each saddle down on both sides. Isomers of one complex are taken to interconvert freely.", "structures": "The lowest few forms of each molecule and the lowest path's saddles were relaxed in ωB97X-D3(BJ), in def2-TZVP with def2-SVP on C and H. So were that path's intermediates, and the reactants' complex and the deepest one where the potential binds them by over 34 kJ/mol, in one whole spin. That functional also gave the harmonic vibrations (by finite differences), the dipoles, the Mayer bond orders and the Hirshfeld charges, whose free atoms are spherical, spin-restricted Hartree–Fock ones.", "energies": "Single points on those structures in def2-TZVPD, with no counterpoise correction. ωB97M-V is the main method, and each molecule has the spin that is lowest in it. Open shells are unrestricted, and so is a singlet saddle, pair's complex or molecule with a partly filled d shell, where ωB97X-D3(BJ) finds that lower. Those states were tested for stability only in that functional, from which the others start. The d⁰ molecules of Cr, Ru and Os were tested too, unless a doubt says otherwise, but are taken as open shells only where all four functionals prefer that by 8 kJ/mol or more, since exact exchange favours it. Other singlet molecules are restricted and untested. r²SCAN has no exact exchange, and usually puts barriers too low. Spin–orbit coupling is left out, but for the levels of free O, OH and halogen atoms, which are from separate first-order PBE0 runs in our DFT code.", "CCSD(T)": "On restricted Hartree–Fock orbitals with a frozen core, in def2-TZVPP, plus MP2's change on going to def2-QZVPP. It isn't extrapolated to a complete basis. Transition metals' outer s and p shells, and the d shells of Ga to Br and In to I, are correlated in these valence bases with no counterpoise correction, which overbinds their saddles and complexes (by up to 26 kJ/mol, or 39%, in a few tests in MP2).", "thermal_terms": "Ideal gases at 1 bar, of rigid rotors with unscaled harmonic vibrations, each in one conformer. The entropy of modes under about 100 cm⁻¹ is damped by Grimme's formula. All the methods share these terms.", "rates": "Transition-state theory from the free reactants over each saddle, with Eckart's tunnelling. That is in series with their meeting, as hard spheres 5 Å across, and with the products' parting, by detailed balance with such a meeting (or for a single product, with its falling apart at kT/h). They're forward rates, in the limit of high pressure, with any complex in a steady state. An error of 10 kJ/mol changes one eightfold at 300 °C. The shared entropies' error can be tenfold too, and isn't in the spread."}, "known_errors": ["Against measurements on small molecules, ωB97M-V missed three of our five marks. Its reaction enthalpies are off by 7 kJ/mol on average (8%) in 27 cases with no transition metal, which passed, and by 20 (24%) in 14 with one, which missed. Its 16 rates of abstraction are off threefold on average, which passed. Its 12 other rates are off twentyfold, and their changes between like cases by 106%, which missed. The worst are its only two of transition metals: Ti(NMe2)4 with NH3 is ten million times too slow, for no known reason, and Fe(CO)4 with H2, which changes spin, 20,000 times too fast. Its 20 activation energies are off by 7 kJ/mol (42%), which missed. In that order CCSD(T), which lacks that Ti case, is off by 6%, 16%, elevenfold, eightfold and 21%. Four more cases have no calculated rate. Nearly all the rates are of silanes and germanes, and none is of Mo, W, Ru, Rh or Ir, nor of an exchange between centres, a silylation, an addition to an oxo or a transfer of O.", "In 47 random cases with a rate, most of them small, a separate search from other random starts gave one over ten times higher in 1 (2%), by 300,000 times, and over ten times lower in 2.", "DFT refines only the potential's lowest saddle for a stage, unless that fails. "], "molecules": {"CrO2Cl2": {"spin": "singlet", "reacting_bonds": ["Cr–Cl 2.11 Å, order 1.05"], "charges_e": ["Cr +0.70"], "dipole_D": 0.34, "symmetry_number": 2}, "Zn(C2H5)2": {"spin": "singlet", "reacting_bonds": ["Zn–C 1.96 Å, order 0.97"], "charges_e": ["Zn +0.48"], "dipole_D": 0.13, "symmetry_number": 2}, "CrO2(C2H5)Cl": {"spin": "singlet", "reacting_bonds": ["Cr–C 1.97 Å, order 1.01"], "charges_e": ["Cr +0.69"], "dipole_D": 2.96, "symmetry_number": 1}, "Zn(C2H5)Cl": {"spin": "singlet", "reacting_bonds": ["Zn–Cl 2.11 Å, order 1.02"], "charges_e": ["Zn +0.50"], "dipole_D": 2.61, "symmetry_number": 1}}, "reaction_enthalpy_at_298_K_kJ_mol": {"ωB97M-V": -109.3, "PW6B95-D3(BJ)": -102.3, "PBE0-D3(BJ)": -99.7, "r²SCAN-D4": -87.6, "CCSD(T)": -108.1, "range": "21.7 kJ/mol, 21% of their mean size", "signs": "agree"}, "of_which_zero_point_kJ_mol": 1.4, "reaction_entropy_at_298_K_J_mol_K": 4.2, "ωB97M-V_reaction_free_energy_at_1_bar_kJ_mol": {"100 °C": -111.0, "200 °C": -111.6, "300 °C": -112.3, "400 °C": -113.0}, "paths": [{"whole_spin": "singlet", "tries": 160, "path": "The lowest found. A lower one may exist.", "stages": [{"imaginary_mode_cm-1": "166i", "enthalpy_over_the_free_reactants_at_298_K_kJ_mol": {"ωB97M-V": 27.5, "PW6B95-D3(BJ)": 10.2, "PBE0-D3(BJ)": 15.6, "r²SCAN-D4": 2.2, "range": "25.3 kJ/mol, 182% of their mean size", "signs": "agree"}, "of_which_zero_point_kJ_mol": 2.3, "entropy_at_298_K_J_mol_K": -184.9, "parting": ["Cr–Cl 2.19 Å, order 0.92", "Zn–C 2.02 Å, order 0.77"], "forming": ["Cr–C 2.88 Å, order 0.27", "Zn–Cl 2.71 Å, order 0.16"], "other_bonds_between_the_two": ["Cr–Zn 2.82 Å, order 0.18"], "charge_on_the_first_reactants_atoms_e": -0.08, "structure_Å": "Cr 0.00 0.00 0.00; Cl -2.10 0.63 -0.12; Cl 0.72 1.58 -1.23; O 0.72 0.19 1.35; O 0.49 -1.26 -0.71; Zn -1.55 -0.48 2.30; C -2.03 0.83 3.67; H -3.11 0.73 3.89; H -1.52 0.56 4.61; C -1.69 2.27 3.27; H -2.22 2.57 2.35; H -1.97 2.99 4.05; H -0.62 2.40 3.07; C -1.18 -2.24 1.38; H -2.13 -2.63 1.82; H -1.33 -2.38 0.30; C 0.02 -3.01 1.91; H 0.96 -2.66 1.46; H -0.06 -4.09 1.70; H 0.13 -2.91 3.00"}], "lowest_complexes_found": [{"what": "the products' complex", "enthalpy_over_the_free_reactants_at_298_K_kJ_mol": {"ωB97M-V": -145.6, "PW6B95-D3(BJ)": -141.6, "PBE0-D3(BJ)": -135.3, "r²SCAN-D4": -129.2, "range": "16.4 kJ/mol, 12% of their mean size", "signs": "agree"}, "entropy_at_298_K_J_mol_K": -166.1, "parting": ["Cr–Cl 3.82 Å, order 0.03", "Zn–C 4.14 Å, order 0.00"], "forming": ["Cr–C 1.97 Å, order 1.02", "Zn–Cl 2.14 Å, order 0.94"], "charge_on_the_first_reactants_atoms_e": -0.34}]}], "rates": {"°C": [100, 200, 300, 400], "log10_rate_constant_cm3_per_molecule_and_s": {"ωB97M-V": [-20.0, -19.1, -18.5, -18.0], "PW6B95-D3(BJ)": [-17.6, -17.2, -16.9, -16.7], "PBE0-D3(BJ)": [-18.3, -17.8, -17.4, -17.1], "r²SCAN-D4": [-16.5, -16.3, -16.2, -16.1], "range": [3.5, 2.8, 2.3, 1.9]}, "ωB97M-V_log10_chance_per_collision": [-10.4, -9.6, -9.0, -8.6], "ωB97M-V_limited_at_300_°C_by": "a saddle", "ωB97M-V_tunnelling_factor_at_the_highest_saddle": [1.0, 1.0, 1.0, 1.0]}, "doubts": ["Some of these results are doubtful; see the notes after them."], "notes_on_the_results": {"doubts": ["In ωB97X-D3(BJ) CrO2(C2H5)Cl has a singlet form at least 45 kJ/mol lower, in which a new C–O bond has formed, so it may not last."]}, "run_times": ["search over shapes, conformers and spins, with the learned potential OrbMol-v2, 4 runs (5 to 15 atoms): 19 to 34 s each on 4 vCPUs (AMD EPYC).", "ωB97X-D3(BJ) relaxations and vibrations, and single points in four functionals, in PySCF, 5 runs (5 to 15 atoms): 191 to 1,545 s each on 8 vCPUs (AMD EPYC, Intel Xeon).", "ωB97X-D3(BJ) relaxations and vibrations, and single points in four functionals, in PySCF (9 atoms): 205 s on 4 vCPUs (AMD EPYC).", "search for a reaction's path, with the learned potential OrbMol-v2, 2 runs (20 atoms): 641 to 778 s each on 16 vCPUs (AMD EPYC).", "ωB97X-D3(BJ) saddle search and vibrations, and single points in four functionals, in PySCF (20 atoms): 4,564 s on 16 vCPUs (AMD EPYC).", "ωB97X-D3(BJ) relaxation of a complex, its vibrations, and single points in four functionals, in PySCF (20 atoms): 2,325 s on 16 vCPUs (AMD EPYC).", "CCSD(T) in a triple-zeta basis, and MP2 in that and a quadruple-zeta one, in PySCF, 2 runs (5 to 9 atoms): 278 to 350 s each on 8 vCPUs (AMD EPYC).", "CCSD(T) in a triple-zeta basis, and MP2 in that and a quadruple-zeta one, in PySCF, 2 runs (11 to 15 atoms): 1,343 to 1,568 s each on 16 vCPUs (AMD EPYC)."]}